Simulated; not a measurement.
{"material": "I4/mmm HfH₂(101) on I4/mcm KInTe₂(100)", "family": "metals on semiconductors and insulators", "design": {"substrate": "KInTe2", "film": "HfH2", "fit": 1}, "method": "One abrupt interface between two stoichiometric slabs in vacuum, at 0 K, with the film strained to the substrate. Indices are on the axes of each space group's standard setting. Each crystal was relaxed beforehand in r²SCAN+rVV10 in VASP. The learned potential PET-MAD ranked its faces and endings, and with D3 chose the arrangement, and but for magnetic metals and some other magnets set the film's thinning and inner displacements and each slab's far face, which DFT holds as they are. r²SCAN+rVV10 in our DFT code (PAW, 480 eV, dipole correction) relaxed up to 6 Å on each side of the interface, and the same atoms of each slab alone, for up to three pairs of endings. The values are those of the pair with the highest work of separation less the cost of its two cuts, which is the potential's less what the bare slabs gain in DFT. Band edges are those of the unstrained bulk crystals in HSE06, plus any spin–orbit shift from r²SCAN in VASP, lined up by the atoms' potentials in each slab's middle, and followed to the interface along any field there.", "check_against_measurements": {"summary": "The barriers were compared with published measurements on 249 pairs, whatever face was measured and with a pair's two barriers related by its measured gap, and were 0.45 eV off for electrons and 0.53 for holes (root mean square), with the largest misses on wide gaps. Their differences between two substrates under one metal beat predicting none, though for electrons only narrowly without the gaps of over 5 eV, but those between two metals on one substrate didn't: they were 0.44 eV off against 0.38, though 70% of those measured at 0.2 eV or more had the right sign. The works were compared with those of 62 pairs, mostly from liquid drops on ceramics or glass and then raised by 28% (the median by which the solid metals' calculated surface energies exceed their liquids' measured surface tensions), and were 0.76 J/m² too high on average, most of all on nitrides, SiC and diamond, and their differences were worse than predicting none (1.04 against 0.54 J/m²). The dipole is unchecked. Where two metals' barriers were calculated to differ by 0.65 eV or more, the measured difference was typically a third of that, so a ranking of metals is the calculation's, and may not hold in real contacts. The 25 electron barriers that were calculated at 0.6 eV or less, with 1.5 eV or more for holes, were 0.5 eV too low on average. About a fifth of the library was added after this comparison: most of its magnets, ordered alloys and semimetals, every crystal of over 24 atoms, and those with Pr, Nd or a noble gas. Eleven electron barriers with those metals, seven of them Cr's, were then 0.77 eV off, or 0.43 without Cr on BN, which was 2.2 eV too low. Three more were stopped unfinished.", "properties": {"electron barrier": {"bar": "missed, with an error in a change of substrate of 0.63 eV, against a bar of 0.40 and 1.31 for predicting no change", "least_change_taken_as_resolved": "0.65 eV"}, "hole barrier": {"bar": "missed, with an error in a change of substrate of 0.80 eV, against a bar of 0.40 and 1.71 for predicting no change", "least_change_taken_as_resolved": "0.8 eV"}}, "failed": {"a barrier's change between two metals on one substrate": "an error of 0.44 eV, against a bar of 0.40 and 0.38 for predicting no change", "work of separation": "an error in a change of 1.04 J/m², against a bar of 0.45 and 0.54 for predicting no change"}}, "known_limit": "Against measurements of liquid metals on crystals with a gap, this method's works of separation did worse than predicting no change. They are those of ideal, clean faces, and can be many times the measured ones, above all on diamond, SiC and nitrides.", "warnings": ["Nothing tests how far the two crystals would react in time, or whether this interface could be grown. Other faces, endings or oxygen contents can give very different values."], "caution": "Some of these results are doubtful; see the notes after them.", "substrate": {"formula": "KInTe2", "space_group": "I4/mcm", "lattice_lengths_A": [8.621, 8.621, 7.336], "face": "(100)", "cells_in_the_ending": 1, "outer_planes_before_relaxing": "Te₂, K₂In₂ at 1.5 Å", "on_the_relaxed_bare_face": "each element's outermost atom lies at a depth of 0.0 Å for Te, 1.4 Å for In and 1.7 Å for K", "hse06_gap_eV": 1.61, "r2scan_rvv10_gap_without_spin_orbit_coupling_eV": 1.31, "spin_orbit_coupling_included": true, "bare_ionisation_energy_eV": 5.72, "bare_electron_affinity_eV": 4.11}, "film": {"formula": "HfH2", "space_group": "I4/mmm", "lattice_lengths_A": [3.45, 3.45, 4.309], "face": "(101)", "cells_in_the_ending": 1, "outer_planes_before_relaxing": "H, Hf at 0.7 Å, H at 1.3 Å, H at 2.7 Å", "on_the_relaxed_bare_face": "each element's outermost atom lies at a depth of 0.0 Å for H and 0.9 Å for Hf", "note": "The lattice lengths are the unstrained crystal's, and the bare levels the strained film's.", "bare_work_function_eV": 3.9}, "fit": "14 cells of HfH₂(101) on 2 of KInTe₂(100), with [1-3-1] along [01-1], in 126.5 Å² and 264 atoms; the film is strained by −1.1% and −4.1% in the plane and +3.0% along its normal", "values": {"electron_barrier_eV": -0.05, "hole_barrier_eV": 1.66, "work_of_separation_J_per_m2": 0.67, "shortest_distance_across_A": 2.58, "interface_dipole_eV": -0.16}, "standard_errors": {"electron_barrier_eV": 0.2, "hole_barrier_eV": 0.2, "interface_dipole_eV": 0.2}, "definitions": {"electron_barrier_eV": "The substrate's conduction edge less the Fermi level.", "hole_barrier_eV": "The Fermi level less the substrate's valence edge.", "work_of_separation_J_per_m2": "The energy to part the interface into two relaxed slabs, with the film still strained.", "shortest_distance_across_A": "The shortest distance between an atom of the substrate and one of the film.", "interface_dipole_eV": "How far joining raises the film's levels against the substrate's, from where a common vacuum level puts them.", "standard_errors": "Rough allowances for tied endings, a field in a slab, charge in r²SCAN's bands or a semimetal's gap on the k-mesh. They aren't statistical, and leave out the method's own error."}, "search": ["the learned potential PET-MAD, with D3's dispersion, relaxed 32 placings, and has a work of separation of 0.70 J/m² for this one", "KInTe₂ ends, before relaxing and in one cell of its face, in Te₂, K₂In₂ at 1.5 Å", "HfH₂ ends, before relaxing and in one cell of its face, in H, Hf at 0.7 Å, H at 1.3 Å, H at 2.7 Å"], "other_endings": [], "bonding": "shortest distance across 2.58 Å (H–Te, the film's atom first); contacts within 1.17 times their covalent radii and 0.7 Å of both atoms' shortest: Hf–Te 7.9 per nm² at 2.93–3.22 Å, Hf–In 2.4 per nm² at 3.02–3.34 Å", "structure": {"cell_A": [[7.336, 8.621, 0.0], [-7.336, 8.621, 0.0], [0.0, 0.0, 50.4]], "symbols": "Te Te K K In In Te Te Te Te K K In In Te Te Te Te K K In In Te Te Te Te K K In In Te Te Te Te K K In In Te Te Te Te K K In In Te Te Te Te K K In In Te Te Te Te K K In In Te Te Te Te K K In In Te Te Te Te K K In In Te Te Te Te K K In In Te Te Te Te K K In In Te Te H Hf H H Hf H H Hf H H Hf H H Hf H H Hf H H Hf H H Hf H H Hf H H Hf H H Hf H H Hf H H Hf H H Hf H H Hf H H Hf H H Hf H H Hf H H Hf H H Hf H H Hf H H Hf H H Hf H H Hf H H Hf H H Hf H H Hf H H Hf H H Hf H H Hf H H Hf H H Hf H H Hf H H Hf H H Hf H H Hf H H Hf H H Hf H H Hf H H Hf H H Hf H H Hf H H Hf H H Hf H H Hf H H Hf H H Hf H H Hf H H Hf H H Hf H H Hf H H Hf H H Hf H H Hf H H Hf H H Hf H", "substrate_atoms": 96, "positions_from_the_learned_potential_A": [[3.67, 7.03, 6.99], [-0.0, 1.6, 6.99], [1.84, 4.32, 8.71], [-1.84, 12.93, 8.71], [1.83, 8.63, 8.43], [-1.83, 8.62, 8.43], [-3.67, 10.14, 9.97], [-0.0, 7.11, 9.97], [-0.0, 2.77, 11.36], [3.67, 5.85, 11.36], [5.5, 8.62, 12.86], [1.83, 8.62, 12.86], [-1.83, 12.93, 12.86], [1.83, 4.31, 12.86], [-0.0, 14.45, 14.38], [-3.67, 11.41, 14.38], [3.67, 7.1, 15.65], [0.0, 1.52, 15.65], [1.83, 4.31, 17.17], [-1.83, 12.93, 17.17], [1.83, 8.62, 17.17], [5.5, 8.62, 17.17], [-3.67, 10.14, 18.7], [0.0, 7.1, 18.7], [0.0, 2.79, 19.96], [3.67, 5.83, 19.96], [5.5, 8.62, 21.48], [1.83, 8.62, 21.48], [-1.83, 12.93, 21.48], [1.83, 4.31, 21.48], [-0.0, 14.45, 23.01], [-3.67, 11.41, 23.01], [3.67, 7.1, 24.27], [0.0, 1.52, 24.27], [1.83, 4.31, 25.79], [-1.83, 12.93, 25.79], [1.83, 8.62, 25.79], [5.5, 8.62, 25.79], [-3.66, 10.24, 27.27], [0.02, 7.05, 27.33], [0.29, 2.85, 28.89], [3.25, 5.75, 29.73], [-1.87, 8.54, 29.62], [-5.4, 8.7, 29.72], [-1.97, 13.2, 31.19], [1.53, 4.06, 31.29], [0.6, 15.11, 31.72], [-3.37, 10.58, 31.69], [-3.67, 7.03, 6.99], [-0.0, 10.22, 6.99], [1.84, 12.94, 8.71], [-1.84, 4.31, 8.71], [-5.5, 8.63, 8.43], [5.5, 8.62, 8.43], [3.67, 10.14, 9.97], [-0.0, 15.73, 9.97], [-0.0, 11.39, 11.36], [-3.67, 5.85, 11.36], [-1.83, 8.62, 12.86], [-5.5, 8.62, 12.86], [-1.83, 4.31, 12.86], [1.83, 12.93, 12.86], [-0.0, 5.83, 14.38], [3.67, 11.41, 14.38], [-3.67, 7.1, 15.65], [0.0, 10.14, 15.65], [1.83, 12.93, 17.17], [-1.83, 4.31, 17.17], [-5.5, 8.62, 17.17], [-1.83, 8.62, 17.17], [3.67, 10.14, 18.7], [0.0, 15.72, 18.7], [0.0, 11.41, 19.96], [-3.67, 5.83, 19.96], [-1.83, 8.62, 21.48], [-5.5, 8.62, 21.48], [-1.83, 4.31, 21.48], [1.83, 12.93, 21.48], [-0.0, 5.83, 23.01], [3.67, 11.41, 23.01], [-3.67, 7.1, 24.27], [-0.0, 10.14, 24.27], [1.83, 12.93, 25.79], [-1.83, 4.31, 25.79], [-5.5, 8.62, 25.79], [-1.83, 8.62, 25.79], [3.66, 10.11, 27.39], [-0.01, 15.7, 27.34], [-0.45, 11.76, 29.09], [-3.81, 5.85, 28.39], [5.49, 8.51, 30.0], [1.53, 8.73, 30.16], [-1.96, 4.17, 29.66], [1.78, 13.01, 30.08], [-1.02, 5.99, 31.67], [3.67, 11.22, 31.26], [-3.69, 11.51, 43.41], [-2.95, 9.82, 42.57], [3.05, 4.4, 41.82], [-2.86, 9.63, 40.53], [3.13, 4.22, 39.74], [-3.46, 11.13, 39.01], [3.21, 4.08, 37.71], [-3.39, 11.0, 36.95], [-2.64, 9.29, 36.23], [-3.36, 10.92, 34.89], [-1.99, 12.19, 34.06], [-3.9, 12.49, 33.54], [-4.21, 8.43, 43.41], [-3.48, 6.74, 42.57], [-4.81, 9.94, 41.82], [-3.38, 6.56, 40.53], [-4.73, 9.77, 39.74], [-3.98, 8.05, 39.01], [-4.64, 9.62, 37.71], [-3.89, 7.9, 36.99], [-3.13, 6.2, 36.22], [-3.79, 7.77, 34.95], [-2.57, 9.22, 34.18], [-4.5, 9.22, 33.6], [2.6, 13.98, 43.41], [3.34, 12.28, 42.57], [-5.34, 6.86, 41.82], [3.43, 12.1, 40.53], [-5.26, 6.69, 39.74], [2.83, 13.6, 39.01], [-5.17, 6.53, 37.72], [2.93, 13.44, 36.98], [3.68, 11.74, 36.24], [3.09, 13.31, 34.93], [-2.96, 6.08, 34.17], [-4.78, 6.18, 33.55], [1.03, 4.74, 43.41], [1.76, 3.04, 42.57], [0.43, 6.25, 41.82], [1.86, 2.86, 40.53], [0.51, 6.07, 39.74], [1.26, 4.36, 39.01], [0.6, 5.92, 37.71], [1.34, 4.21, 36.96], [2.09, 2.51, 36.16], [1.46, 4.11, 34.9], [2.77, 5.53, 34.21], [0.97, 5.7, 33.55], [0.5, 1.66, 43.41], [-6.1, 8.59, 42.57], [-0.1, 3.17, 41.82], [-6.0, 8.4, 40.53], [-0.02, 2.99, 39.74], [0.73, 1.28, 39.01], [0.08, 2.85, 37.71], [0.84, 1.14, 36.97], [-5.76, 8.05, 36.24], [-6.39, 9.63, 34.91], [-5.21, 11.03, 34.02], [0.21, 2.46, 33.3], [-0.02, 15.82, 43.41], [0.72, 14.13, 42.57], [6.71, 8.71, 41.82], [0.81, 13.94, 40.53], [6.79, 8.53, 39.74], [0.21, 15.44, 39.01], [6.89, 8.39, 37.71], [0.29, 15.29, 36.98], [1.05, 13.58, 36.24], [0.35, 15.12, 34.94], [-5.67, 7.84, 34.21], [-0.24, 16.79, 33.53], [-0.55, 12.74, 43.41], [0.19, 11.05, 42.57], [-1.15, 14.25, 41.82], [0.28, 10.87, 40.53], [-1.07, 14.08, 39.74], [-0.32, 12.36, 39.01], [-0.98, 13.92, 37.71], [-0.24, 12.22, 36.99], [0.52, 10.51, 36.25], [-0.15, 12.07, 34.95], [1.2, 13.43, 34.22], [-0.67, 13.53, 33.62], [-1.07, 9.67, 43.41], [-0.33, 7.97, 42.57], [-1.67, 11.17, 41.82], [-0.24, 7.79, 40.53], [-1.59, 11.0, 39.74], [-0.84, 9.29, 39.01], [-1.52, 10.85, 37.71], [-0.76, 9.14, 36.99], [0.01, 7.45, 36.21], [-0.69, 9.04, 34.94], [0.65, 10.37, 34.24], [-1.14, 10.5, 33.42], [-1.59, 6.59, 43.41], [-0.86, 4.89, 42.57], [-2.19, 8.09, 41.82], [-0.76, 4.71, 40.53], [-2.11, 7.92, 39.74], [-1.36, 6.21, 39.01], [-2.02, 7.76, 37.72], [-1.26, 6.06, 36.96], [-0.51, 4.36, 36.17], [-1.09, 5.95, 34.91], [0.14, 7.38, 34.15], [-1.79, 7.59, 33.56], [-2.12, 3.51, 43.41], [-1.38, 1.81, 42.57], [-2.72, 5.01, 41.82], [-1.29, 1.63, 40.53], [-2.64, 4.84, 39.74], [-1.89, 3.13, 39.01], [-2.54, 4.7, 37.71], [-1.79, 3.0, 36.98], [-1.04, 1.28, 36.25], [-1.68, 2.91, 34.92], [-0.39, 4.26, 34.05], [-2.32, 4.34, 33.49], [4.69, 9.05, 43.41], [5.43, 7.36, 42.57], [4.09, 10.56, 41.82], [5.52, 7.17, 40.53], [4.17, 10.38, 39.74], [4.92, 8.67, 39.01], [4.28, 10.23, 37.72], [5.02, 8.5, 36.99], [5.77, 6.81, 36.18], [5.12, 8.35, 34.92], [-0.96, 1.16, 34.26], [4.57, 9.86, 33.46], [4.17, 5.97, 43.41], [-2.43, 12.9, 42.57], [3.57, 7.48, 41.82], [-2.34, 12.71, 40.53], [3.65, 7.3, 39.74], [4.4, 5.59, 39.01], [3.74, 7.14, 37.71], [4.5, 5.44, 36.96], [-2.09, 12.36, 36.19], [-2.69, 13.92, 34.89], [-1.47, 15.28, 34.06], [3.99, 6.89, 33.29], [2.07, 10.9, 43.41], [2.81, 9.2, 42.57], [1.47, 12.4, 41.82], [2.9, 9.02, 40.53], [1.55, 12.23, 39.74], [2.3, 10.52, 39.01], [1.64, 12.08, 37.72], [2.4, 10.37, 37.0], [3.15, 8.66, 36.22], [2.52, 10.24, 34.95], [3.79, 11.59, 34.14], [1.87, 11.75, 33.42], [1.55, 7.82, 43.41], [2.29, 6.12, 42.57], [0.95, 9.32, 41.82], [2.38, 5.94, 40.53], [1.03, 9.15, 39.74], [1.78, 7.44, 39.01], [1.11, 9.0, 37.72], [1.86, 7.3, 37.0], [2.62, 5.6, 36.22], [1.96, 7.21, 34.94], [3.26, 8.53, 34.19], [1.39, 8.75, 33.27]], "relaxed_positions_A": [[3.67, 7.03, 6.99], [-0.0, 1.6, 6.99], [1.84, 4.32, 8.71], [-1.84, 12.93, 8.71], [1.83, 8.63, 8.43], [-1.83, 8.62, 8.43], [-3.67, 10.14, 9.97], [-0.0, 7.11, 9.97], [-0.0, 2.77, 11.36], [3.67, 5.85, 11.36], [5.5, 8.62, 12.86], [1.83, 8.62, 12.86], [-1.83, 12.93, 12.86], [1.83, 4.31, 12.86], [0.0, 14.45, 14.38], [-3.67, 11.41, 14.38], [3.67, 7.1, 15.65], [0.0, 1.52, 15.65], [1.83, 4.31, 17.17], [-1.83, 12.93, 17.17], [1.83, 8.62, 17.17], [5.5, 8.62, 17.17], [-3.67, 10.14, 18.7], [0.0, 7.1, 18.7], [0.0, 2.79, 19.96], [3.67, 5.83, 19.96], [5.5, 8.62, 21.48], [1.83, 8.62, 21.48], [-1.83, 12.93, 21.48], [1.83, 4.31, 21.48], [0.0, 14.45, 23.01], [-3.67, 11.41, 23.01], [3.67, 7.1, 24.27], [0.0, 1.52, 24.27], [1.83, 4.31, 25.79], [-1.83, 12.93, 25.79], [1.83, 8.62, 25.79], [5.5, 8.62, 25.79], [-3.66, 10.23, 27.23], [0.02, 7.06, 27.28], [0.25, 2.83, 28.82], [3.23, 5.71, 29.65], [-1.89, 8.51, 29.64], [-5.4, 8.72, 29.75], [-2.0, 13.21, 31.22], [1.46, 4.07, 31.28], [0.6, 15.1, 31.68], [-3.38, 10.58, 31.7], [-3.67, 7.03, 6.99], [-0.0, 10.22, 6.99], [1.84, 12.94, 8.71], [-1.84, 4.31, 8.71], [-5.5, 8.63, 8.43], [5.5, 8.62, 8.43], [3.67, 10.14, 9.97], [-0.0, 15.73, 9.97], [-0.0, 11.39, 11.36], [-3.67, 5.85, 11.36], [-1.83, 8.62, 12.86], [-5.5, 8.62, 12.86], [-1.83, 4.31, 12.86], [1.83, 12.93, 12.86], [0.0, 5.83, 14.38], [3.67, 11.41, 14.38], [-3.67, 7.1, 15.65], [0.0, 10.14, 15.65], [1.83, 12.93, 17.17], [-1.83, 4.31, 17.17], [-5.5, 8.62, 17.17], [-1.83, 8.62, 17.17], [3.67, 10.14, 18.7], [0.0, 15.72, 18.7], [0.0, 11.41, 19.96], [-3.67, 5.83, 19.96], [-1.83, 8.62, 21.48], [-5.5, 8.62, 21.48], [-1.83, 4.31, 21.48], [1.83, 12.93, 21.48], [0.0, 5.83, 23.01], [3.67, 11.41, 23.01], [-3.67, 7.1, 24.27], [0.0, 10.14, 24.27], [1.83, 12.93, 25.79], [-1.83, 4.31, 25.79], [-5.5, 8.62, 25.79], [-1.83, 8.62, 25.79], [3.65, 10.11, 27.34], [-0.01, 15.7, 27.29], [-0.47, 11.74, 29.05], [-3.84, 5.83, 28.37], [5.48, 8.5, 30.02], [1.51, 8.66, 30.23], [-2.0, 4.15, 29.7], [1.75, 12.98, 30.1], [-1.05, 5.98, 31.67], [3.61, 11.19, 31.27], [-3.65, 11.52, 43.44], [-2.91, 9.83, 42.6], [3.09, 4.41, 41.85], [-2.82, 9.64, 40.56], [3.17, 4.23, 39.77], [-3.42, 11.14, 39.04], [3.25, 4.08, 37.72], [-3.36, 11.0, 36.95], [-2.61, 9.29, 36.24], [-3.35, 10.92, 34.9], [-2.01, 12.22, 34.07], [-3.91, 12.55, 33.51], [-4.17, 8.44, 43.44], [-3.43, 6.75, 42.6], [-4.77, 9.95, 41.85], [-3.34, 6.56, 40.56], [-4.69, 9.77, 39.77], [-3.94, 8.06, 39.04], [-4.61, 9.62, 37.72], [-3.86, 7.89, 37.0], [-3.1, 6.19, 36.25], [-3.8, 7.79, 34.98], [-2.56, 9.2, 34.2], [-4.49, 9.23, 33.59], [2.64, 13.98, 43.44], [3.38, 12.29, 42.6], [-5.3, 6.87, 41.85], [3.47, 12.11, 40.56], [-5.22, 6.69, 39.77], [2.87, 13.6, 39.04], [-5.15, 6.53, 37.73], [2.95, 13.44, 36.99], [3.72, 11.73, 36.26], [3.05, 13.32, 34.95], [-3.0, 6.1, 34.24], [-4.81, 6.22, 33.57], [1.07, 4.75, 43.44], [1.81, 3.05, 42.6], [0.47, 6.25, 41.85], [1.9, 2.87, 40.56], [0.55, 6.08, 39.77], [1.3, 4.37, 39.04], [0.64, 5.92, 37.72], [1.38, 4.2, 36.96], [2.12, 2.51, 36.15], [1.45, 4.11, 34.9], [2.75, 5.55, 34.28], [0.97, 5.74, 33.53], [0.54, 1.67, 43.44], [-6.05, 8.6, 42.6], [-0.06, 3.17, 41.85], [-5.96, 8.41, 40.56], [0.02, 3.0, 39.77], [0.77, 1.29, 39.04], [0.12, 2.84, 37.72], [0.88, 1.14, 36.97], [-5.73, 8.04, 36.24], [-6.39, 9.65, 34.91], [-5.21, 11.05, 33.99], [0.2, 2.47, 33.29], [0.02, 15.83, 43.44], [0.76, 14.14, 42.6], [6.76, 8.72, 41.85], [0.85, 13.95, 40.56], [6.84, 8.54, 39.77], [0.25, 15.45, 39.04], [6.93, 8.39, 37.73], [0.32, 15.29, 36.98], [1.07, 13.58, 36.24], [0.36, 15.14, 34.94], [-5.67, 7.88, 34.22], [-0.24, 16.8, 33.5], [-0.5, 12.75, 43.44], [0.23, 11.06, 42.6], [-1.1, 14.26, 41.85], [0.33, 10.87, 40.56], [-1.02, 14.08, 39.77], [-0.27, 12.37, 39.04], [-0.94, 13.92, 37.72], [-0.21, 12.2, 37.0], [0.55, 10.49, 36.26], [-0.15, 12.1, 34.97], [1.17, 13.44, 34.22], [-0.7, 13.56, 33.62], [-1.03, 9.67, 43.44], [-0.29, 7.98, 42.6], [-1.63, 11.18, 41.85], [-0.2, 7.8, 40.56], [-1.55, 11.01, 39.77], [-0.8, 9.29, 39.04], [-1.49, 10.84, 37.73], [-0.73, 9.12, 37.0], [0.04, 7.43, 36.22], [-0.68, 9.04, 34.97], [0.63, 10.39, 34.28], [-1.15, 10.52, 33.45], [-1.55, 6.59, 43.44], [-0.81, 4.9, 42.6], [-2.15, 8.1, 41.85], [-0.72, 4.72, 40.56], [-2.07, 7.93, 39.77], [-1.32, 6.21, 39.04], [-1.99, 7.75, 37.73], [-1.22, 6.04, 36.98], [-0.48, 4.35, 36.18], [-1.09, 5.95, 34.92], [0.13, 7.39, 34.18], [-1.8, 7.58, 33.57], [-2.08, 3.52, 43.44], [-1.34, 1.82, 42.6], [-2.68, 5.02, 41.85], [-1.25, 1.64, 40.56], [-2.6, 4.85, 39.77], [-1.85, 3.14, 39.04], [-2.51, 4.69, 37.73], [-1.75, 2.99, 36.98], [-1.01, 1.28, 36.25], [-1.68, 2.92, 34.92], [-0.4, 4.27, 34.05], [-2.35, 4.37, 33.53], [4.73, 9.06, 43.44], [5.47, 7.36, 42.6], [4.14, 10.56, 41.85], [5.57, 7.18, 40.56], [4.22, 10.39, 39.77], [4.97, 8.68, 39.04], [4.32, 10.23, 37.73], [5.07, 8.5, 37.0], [5.8, 6.8, 36.18], [5.13, 8.37, 34.95], [-0.96, 1.17, 34.27], [4.56, 9.9, 33.49], [4.21, 5.98, 43.44], [-2.39, 12.91, 42.6], [3.61, 7.49, 41.85], [-2.29, 12.72, 40.56], [3.69, 7.31, 39.77], [4.44, 5.6, 39.04], [3.78, 7.14, 37.73], [4.54, 5.42, 36.97], [-2.06, 12.35, 36.2], [-2.69, 13.94, 34.92], [-1.48, 15.31, 34.1], [3.95, 6.9, 33.29], [2.12, 10.91, 43.44], [2.85, 9.21, 42.6], [1.52, 12.41, 41.85], [2.95, 9.03, 40.56], [1.6, 12.24, 39.77], [2.35, 10.53, 39.04], [1.67, 12.07, 37.73], [2.44, 10.37, 37.0], [3.2, 8.66, 36.22], [2.51, 10.24, 34.94], [3.77, 11.61, 34.17], [1.85, 11.77, 33.44], [1.59, 7.83, 43.44], [2.33, 6.13, 42.6], [0.99, 9.33, 41.85], [2.42, 5.95, 40.56], [1.07, 9.16, 39.77], [1.82, 7.45, 39.04], [1.15, 9.0, 37.73], [1.9, 7.29, 37.0], [2.66, 5.59, 36.25], [1.96, 7.24, 34.96], [3.27, 8.54, 34.22], [1.39, 8.76, 33.31]], "largest_force_eV_per_A": 0.047}, "notes_on_the_results": {"warnings": ["The Fermi level has reached r²SCAN's own conduction band, whose carriers hold it back, so the barriers are less sure. The edges are read just behind the relaxed atoms.", "A negative barrier's size isn't reliable, since the edges were corrected after the charge had settled, and the k-mesh misses the band's extremum. It means that there is little or no barrier, and that the other is about the gap.", "The joined cell has rearranged, moving an atom of In in KInTe₂ by 1.3 Å, and another search could end elsewhere."]}, "run_times": ["structure search with the learned potential PET-MAD and D3 (264 atoms): 482 s on 16 vCPUs (AMD EPYC).", "r²SCAN+rVV10 potentials and edges of a bulk crystal in our DFT code (8 atoms): 5 s on 16 vCPUs (AMD EPYC).", "HSE06 band edges of a bulk crystal in our DFT code (8 atoms): 10 s on 16 vCPUs (AMD EPYC).", "r²SCAN+rVV10 relaxation of a slab in our DFT code, 3 runs (96 to 264 atoms): 338 to 2,750 s each on 16 vCPUs (Intel Xeon).", "r²SCAN+rVV10 single point of a slab in our DFT code (264 atoms): 907 s on 60 vCPUs (Intel Xeon).", "r²SCAN+rVV10 single point of a slab in our DFT code, 2 runs (96 to 168 atoms): 385 to 390 s each on 16 vCPUs (Intel Xeon)."]}